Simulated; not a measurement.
{"material": "Pm-3m SrTiO₃(110) on Cmc2₁ HfGeTe₄(010)", "family": "junctions of semiconductors and insulators", "design": {"substrate": "HfGeTe4", "film": "SrTiO3", "fit": 1}, "method": "One abrupt interface between two stoichiometric slabs in vacuum, at 0 K, with the film strained to the substrate. Each crystal was relaxed beforehand in r²SCAN+rVV10 in VASP. The learned potential PET-MAD ranked its faces and endings, and with D3 chose the arrangement, and but for a ferromagnet set the film's thinning and inner displacements and each slab's far face, which DFT holds as they are. r²SCAN+rVV10 in our DFT code (PAW, 480 eV, dipole correction) relaxed up to 6 Å on each side of the interface, and the same atoms of each slab alone, for up to three pairs of endings. The values are those of the pair with the highest work of separation less what its two cuts cost in the potential. Band edges are those of the unstrained bulk crystals in HSE06, plus any spin–orbit shift from r²SCAN in VASP, lined up by the atoms' potentials in each slab's middle, and followed to the interface along any field there.", "check_against_measurements": {"summary": "The valence offsets were compared with published measurements on 103 pairs, whatever face was measured, and the conduction offsets on 40, many of them derived from measured gaps. They were 0.91 and 0.93 eV off (root mean square). Half of the valence offsets were within 0.38 eV, but 19 missed by over 1 eV, and the worst by 3.9 eV. Sorted afterwards, those with a face that is said to be made neutral by a partly filled plane, or with a warning of a field, did no better than predicting no change, and those with a gap of over 6 eV were about 1.2 eV off. The work and the dipole are unchecked. About a fifth of the library was added after this comparison: most of its magnets, ordered alloys and semimetals, every crystal of over 24 atoms, and those with Pr, Nd or a noble gas.", "properties": {"valence offset": {"bar": "missed, with a mean error in a change of 0.92 eV, against a bar of 0.35 and 1.76 for predicting no change", "least_change_taken_as_resolved": "0.95 eV"}, "conduction offset": {"bar": "missed, with a mean error in a change of 0.70 eV, against a bar of 0.35 and 1.42 for predicting no change", "least_change_taken_as_resolved": "0.95 eV"}}}, "known_limit": "An outer plane is only partly filled on SrTiO₃(110) (which keeps O of a plane of O₂). Such a face's bare levels may be far from a real surface's, and so may the line-up where the crystals hardly bond. The comparison with measurements didn't count these among its partly filled polar planes. Our DFT code often warns that a k-mesh, which is shifted off Γ, lacks the crystal's symmetry. For 107 bulk crystals with that warning, the HSE06 gaps were within 0.1 eV of VASP's. Its effect on the slabs is untested.", "warnings": ["Spin–orbit coupling may close or invert HfGeTe₄'s gap, which these edges don't allow for, so they may be out by a few tenths of an eV.", "Nothing tests whether the two crystals would react, or whether this interface could be grown. Other faces, endings or oxygen contents can give very different values."], "substrate": {"formula": "HfGeTe4", "space_group": "Cmc2_1", "lattice_lengths_A": [3.98, 16.195, 11.036], "face": "(010)", "cells_in_the_ending": 1, "outer_planes_before_relaxing": "Te, Te at 1.3 Å, Te at 1.6 Å, Hf at 2.2 Å", "hse06_gap_eV": 0.65, "spin_orbit_coupling_included": true, "bare_ionisation_energy_eV": 4.66, "bare_electron_affinity_eV": 4.01}, "film": {"formula": "SrTiO3", "space_group": "Pm-3m", "lattice_lengths_A": [3.902, 3.902, 3.902], "face": "(110)", "cells_in_the_ending": 1, "outer_planes_before_relaxing": "O, SrTiO at 1.4 Å, O₂ at 2.8 Å", "hse06_gap_eV": 3.34, "spin_orbit_coupling_included": true, "bare_ionisation_energy_eV": 7.06, "bare_electron_affinity_eV": 3.72}, "fit": "2 cells of SrTiO₃(110) on 1 of HfGeTe₄(010), with [001] along [100], in 43.9 Å² and 106 atoms; the film is strained by +2.0% and +0.0% in the plane and −0.5% along its normal", "values": {"valence_offset_eV": -2.35, "conduction_offset_eV": 0.33, "work_of_separation_J_per_m2": 0.36, "shortest_distance_across_A": 2.78, "interface_dipole_eV": 0.04, "alignment": "straddling (type I), with the lower conduction edge in HfGeTe₄ and the higher valence edge in HfGeTe₄"}, "standard_errors": {}, "definitions": {"valence_offset_eV": "The film's valence edge less the substrate's.", "conduction_offset_eV": "The film's conduction edge less the substrate's.", "work_of_separation_J_per_m2": "The energy to part the interface into two relaxed slabs, with the film still strained.", "shortest_distance_across_A": "The shortest distance between an atom of the substrate and one of the film.", "interface_dipole_eV": "How far joining raises the film's levels against the substrate's, from where a common vacuum level puts them."}, "search": ["the learned potential PET-MAD, with D3's dispersion, relaxed 32 placings, and has a work of separation of 0.43 J/m² for this one", "HfGeTe₄ ends, before relaxing and in one cell of its face, in Te, Te at 1.3 Å, Te at 1.6 Å, Hf at 2.2 Å", "SrTiO₃ ends, before relaxing and in one cell of its face, in O, SrTiO at 1.4 Å, O₂ at 2.8 Å"], "other_endings": [], "bonding": "shortest distance across 2.78 Å (O–Te, the film's atom first); contacts within 1.17 times their covalent radii and 0.7 Å of both atoms' shortest: Ti–Te 2.3 per nm² at 2.99 Å", "structure": {"cell_A": [[3.98, 0.0, 0.0], [0.0, 11.036, 0.0], [0.0, 0.0, 57.6]], "symbols": "Te Te Te Hf Te Ge Ge Te Hf Te Te Te Te Te Te Hf Te Ge Ge Te Hf Te Te Te Te Te Te Hf Te Ge Ge Te Hf Te Te Te O Sr Ti O O O Sr Ti O O O Sr Ti O O O Sr Ti O O O Sr Ti O O O Sr Ti O O O Sr Ti O O O Sr Ti O O O Sr Ti O O O Sr Ti O O O Sr Ti O O O Sr Ti O O O Sr Ti O O O Sr Ti O O", "substrate_atoms": 36, "positions_from_the_learned_potential_A": [[0.0, 10.69, 6.9], [0.0, 2.1, 8.14], [1.98, 8.02, 8.48], [1.99, 0.03, 9.02], [1.99, 4.68, 10.15], [3.98, 7.64, 10.25], [1.99, 2.11, 10.93], [3.98, 10.21, 11.03], [0.0, 5.53, 12.15], [0.0, 2.52, 12.67], [1.99, 7.59, 12.98], [1.99, 5.19, 14.32], [1.99, 10.71, 14.93], [1.99, 2.07, 16.27], [3.98, 8.04, 16.58], [3.98, 0.01, 17.1], [0.0, 4.68, 18.25], [1.99, 7.61, 18.32], [3.98, 2.09, 19.03], [1.99, 10.2, 19.1], [1.99, 5.53, 20.25], [1.99, 2.52, 20.77], [0.0, 7.59, 21.08], [3.98, 5.19, 22.41], [3.98, 10.71, 23.03], [3.98, 2.07, 24.36], [1.99, 8.04, 24.67], [1.99, 0.0, 25.19], [1.99, 4.64, 26.32], [0.0, 7.62, 26.41], [1.98, 2.07, 27.15], [3.98, 10.19, 27.19], [0.0, 5.54, 28.29], [3.97, 2.49, 28.92], [1.99, 7.63, 29.07], [1.99, 5.24, 30.43], [1.93, 2.86, 50.7], [3.92, 7.22, 49.64], [1.94, 4.26, 49.65], [3.92, 4.65, 49.74], [1.93, 6.11, 48.44], [1.93, 3.32, 48.11], [3.93, 4.48, 46.88], [1.94, 7.2, 46.93], [3.92, 7.27, 46.91], [1.93, 3.12, 45.54], [1.93, 5.88, 45.54], [3.92, 7.26, 44.17], [1.93, 4.5, 44.17], [3.92, 4.5, 44.17], [1.93, 5.88, 42.8], [1.93, 3.12, 42.8], [3.92, 4.5, 41.42], [1.93, 7.26, 41.42], [3.92, 7.26, 41.42], [1.93, 3.12, 40.05], [1.93, 5.88, 40.05], [3.92, 7.26, 38.68], [1.93, 4.5, 38.68], [3.92, 4.5, 38.68], [1.94, 5.83, 37.2], [1.94, 3.07, 37.4], [3.9, 4.49, 36.02], [1.86, 7.25, 35.91], [3.95, 7.3, 35.92], [1.94, 3.4, 34.83], [1.95, 6.22, 34.32], [3.91, 7.27, 33.09], [1.87, 4.39, 33.32], [3.95, 4.65, 33.31], [1.94, 3.04, 32.14], [1.93, 8.38, 50.7], [3.92, 1.7, 49.64], [1.94, 9.77, 49.65], [3.92, 10.17, 49.74], [1.93, 0.59, 48.44], [1.93, 8.84, 48.11], [3.93, 9.99, 46.88], [1.94, 1.69, 46.93], [3.92, 1.75, 46.91], [1.93, 8.64, 45.54], [1.93, 0.36, 45.54], [3.92, 1.74, 44.17], [1.93, 10.02, 44.17], [3.92, 10.02, 44.17], [1.93, 0.36, 42.8], [1.93, 8.64, 42.8], [3.92, 10.02, 41.42], [1.93, 1.74, 41.42], [3.92, 1.74, 41.42], [1.93, 8.64, 40.05], [1.93, 0.36, 40.05], [3.92, 1.74, 38.68], [1.93, 10.02, 38.68], [3.92, 10.02, 38.68], [1.93, 0.3, 37.2], [1.94, 8.58, 37.39], [3.9, 10.02, 36.0], [1.87, 1.72, 35.91], [3.94, 1.78, 35.94], [1.93, 8.94, 34.81], [1.94, 0.72, 34.33], [3.9, 1.81, 33.13], [1.91, 9.89, 33.27], [3.93, 10.25, 33.18], [1.93, 8.53, 32.17]], "relaxed_positions_A": [[0.0, 10.69, 6.9], [0.0, 2.1, 8.14], [1.98, 8.02, 8.48], [1.99, 0.03, 9.02], [1.99, 4.68, 10.15], [3.98, 7.64, 10.25], [1.99, 2.11, 10.93], [3.98, 10.21, 11.03], [0.0, 5.53, 12.15], [0.0, 2.52, 12.67], [1.99, 7.59, 12.98], [1.99, 5.19, 14.32], [1.99, 10.71, 14.93], [1.99, 2.07, 16.27], [3.98, 8.04, 16.58], [3.98, 0.01, 17.1], [0.0, 4.68, 18.25], [1.99, 7.61, 18.32], [3.98, 2.09, 19.03], [1.99, 10.2, 19.1], [1.99, 5.53, 20.25], [1.99, 2.52, 20.77], [0.0, 7.59, 21.08], [3.98, 5.19, 22.41], [3.98, 10.71, 23.03], [3.98, 2.07, 24.36], [1.99, 8.04, 24.67], [1.99, 0.01, 25.2], [1.99, 4.65, 26.34], [-0.0, 7.61, 26.41], [1.99, 2.08, 27.17], [3.98, 10.19, 27.19], [-0.0, 5.55, 28.31], [3.98, 2.5, 28.94], [1.99, 7.63, 29.07], [1.99, 5.24, 30.46], [1.93, 2.86, 50.71], [3.92, 7.21, 49.65], [1.94, 4.25, 49.66], [3.92, 4.64, 49.75], [1.93, 6.1, 48.45], [1.93, 3.32, 48.12], [3.93, 4.47, 46.89], [1.94, 7.2, 46.94], [3.92, 7.26, 46.92], [1.93, 3.12, 45.55], [1.93, 5.88, 45.55], [3.92, 7.26, 44.18], [1.93, 4.5, 44.18], [3.92, 4.5, 44.18], [1.93, 5.88, 42.81], [1.93, 3.12, 42.81], [3.92, 4.5, 41.43], [1.93, 7.26, 41.43], [3.92, 7.26, 41.43], [1.93, 3.12, 40.06], [1.93, 5.88, 40.06], [3.92, 7.26, 38.69], [1.93, 4.5, 38.69], [3.92, 4.5, 38.69], [1.94, 5.84, 37.22], [1.94, 3.07, 37.41], [3.9, 4.5, 36.02], [1.86, 7.25, 35.92], [3.95, 7.3, 35.93], [1.93, 3.39, 34.83], [1.95, 6.21, 34.35], [3.91, 7.28, 33.12], [1.89, 4.38, 33.33], [3.94, 4.64, 33.33], [1.93, 3.03, 32.15], [1.93, 8.38, 50.71], [3.92, 1.69, 49.65], [1.94, 9.77, 49.66], [3.92, 10.16, 49.75], [1.93, 0.58, 48.45], [1.93, 8.84, 48.12], [3.93, 9.99, 46.89], [1.94, 1.68, 46.94], [3.92, 1.74, 46.92], [1.93, 8.63, 45.55], [1.93, 0.36, 45.55], [3.92, 1.74, 44.18], [1.93, 10.01, 44.18], [3.92, 10.01, 44.18], [1.93, 0.36, 42.81], [1.93, 8.63, 42.81], [3.92, 10.01, 41.43], [1.93, 1.74, 41.43], [3.92, 1.74, 41.43], [1.93, 8.63, 40.06], [1.93, 0.36, 40.06], [3.92, 1.74, 38.69], [1.93, 10.01, 38.69], [3.92, 10.01, 38.69], [1.93, 0.31, 37.22], [1.94, 8.59, 37.4], [3.9, 10.03, 36.0], [1.87, 1.72, 35.92], [3.94, 1.77, 35.95], [1.93, 8.93, 34.81], [1.93, 0.7, 34.35], [3.91, 1.81, 33.16], [1.92, 9.88, 33.27], [3.92, 10.24, 33.2], [1.93, 8.52, 32.19]], "largest_force_eV_per_A": 0.017}, "run_times": ["structure search with the learned potential PET-MAD and D3 (106 atoms): 195 s on 16 vCPUs (AMD EPYC).", "r²SCAN+rVV10 potentials and edges of a bulk crystal in our DFT code, 2 runs (5 to 12 atoms): 4 to 13 s each on 16 vCPUs (AMD EPYC, Intel Xeon).", "HSE06 band edges of a bulk crystal in our DFT code, 2 runs (5 to 12 atoms): 5 to 47 s each on 16 vCPUs (Intel Xeon).", "r²SCAN+rVV10 relaxation of a slab in our DFT code, 3 runs (36 to 106 atoms): 41 to 257 s each on 16 vCPUs (AMD EPYC, Intel Xeon).", "r²SCAN+rVV10 single point of a slab in our DFT code, 3 runs (36 to 106 atoms): 24 to 152 s each on 16 vCPUs (AMD EPYC)."]}